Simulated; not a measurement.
{"formula": "Sc3Pd4In", "space_group": "R-3m", "property": "plasma frequency and Fermi velocity", "method": {"name": "r²SCAN", "program": "The DFT code and BoltzTraP2 26.3.1", "known_error": "In our tests on 28 metals, its plasma frequencies missed the measured ones by 13% in the median and were mostly too high, most of all in the magnets Fe and FeSn, at 1.7 and 2.6 times the measured."}, "notes": ["BoltzTraP2 interpolated the bands from 396 irreducible k-points. The sums over the Fermi surface are at 300 K, without spin–orbit coupling. The plasma frequency is Drude's, unscreened. All electrons are taken to have one mean free path λ, which isn't calculated. Correlations that make electrons heavier are left out."], "caution": "The crystal's structure or ground state is in some doubt; see the notes after the results.", "structure": {"cell": {"a": 4.637, "c": 22.761}, "sites": [["Sc", "3a", 0, 0, 0], ["Sc", "6c", 0, 0, 0.2465], ["Pd", "6c", 0, 0, 0.1201], ["Pd", "6c", 0, 0, 0.3716], ["In", "3b", 0, 0, 0.5]], "relaxed_in": "r²SCAN", "starting_structure": "a guess, made by putting other elements into another crystal's structure, and relaxing or resizing it with learned potentials"}, "values": {"plasma_frequency_eV": 4.26, "rms_fermi_velocity_1e5_m_per_s": 4.94, "resistivity_times_mean_free_path_1e-16_ohm_m2": 14.2, "lowest_plasma_frequency_eV": 4.2, "highest_plasma_frequency_eV": 4.38, "resistivity_times_mean_free_path_along_best_axis_1e-16_ohm_m2": 13.6, "resistivity_times_mean_free_path_along_worst_axis_1e-16_ohm_m2": 14.5}, "ground_state": {"method": "r²SCAN", "program": "dft", "energy_above_hull_meV_per_atom": 2, "magnetic_order": "none"}, "notes_on_the_results": {"notes": ["The plasma frequency is 4.20 eV in the ab plane and 4.38 along c, with a root mean square of 4.26. On their own k-mesh, these sums have 0.50 states per eV and atom at the Fermi level.", "The resistivity times λ is 14.5 × 10⁻¹⁶ Ω m² in the ab plane and 13.6 along c, with a harmonic mean of 14.2.", "The remaining notes are on the crystal's structure and ground state.", "Learned potentials relaxed some other structures of this formula and put them higher, and DFT didn't calculate them, so one may still be lower."]}, "run_times": {"this_property": ["r²SCAN single point with band energies, 2 runs (8 atoms, 392 k-points): 19 s (bands at 58 k-points) and 25 s (bands at 144 k-points) on 4 vCPUs (AMD EPYC).", "r²SCAN single point with band energies, 3 runs (8 atoms, 392 k-points): from 12 s (bands at 396 k-points) to 15 s (bands at 320 k-points) on 16 vCPUs (AMD EPYC), summing to 40 s.", "BoltzTraP2, band interpolation and Boltzmann transport, 3 runs (8 atoms, 5 bands): from 4 s (58 irreducible k-points) to 7 s (144 irreducible k-points) on 4 vCPUs (AMD EPYC), summing to 16 s.", "Together these used 15 vCPU-minutes."]}}